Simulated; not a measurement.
{"material": "Pm-3n Mo₃Si(100) on R-3m BaTiF₆(01-12)", "family": "metals on semiconductors and insulators", "design": {"substrate": "BaTiF6", "film": "Mo3Si", "fit": 1}, "method": "One abrupt interface between two stoichiometric slabs in vacuum, at 0 K, with the film strained to the substrate. Indices are on the axes of each space group's standard setting. Each crystal was relaxed beforehand in r²SCAN+rVV10 in VASP. The learned potential PET-MAD ranked its faces and endings, and with D3 chose the arrangement, and but for magnetic metals and some other magnets set the film's thinning and inner displacements and each slab's far face, which DFT holds as they are. r²SCAN+rVV10 in our DFT code (PAW, 480 eV, dipole correction) relaxed up to 6 Å on each side of the interface, and the same atoms of each slab alone, for up to three pairs of endings. The values are those of the pair with the highest work of separation less the cost of its two cuts, which is the potential's less what the bare slabs gain in DFT. Band edges are those of the unstrained bulk crystals in HSE06, plus any spin–orbit shift from r²SCAN in VASP, lined up by the atoms' potentials in each slab's middle, and followed to the interface along any field there.", "check_against_measurements": {"summary": "The barriers were compared with published measurements on 249 pairs, whatever face was measured and with a pair's two barriers related by its measured gap, and were 0.45 eV off for electrons and 0.53 for holes (root mean square), with the largest misses on wide gaps. Their differences between two substrates under one metal beat predicting none, though for electrons only narrowly without the gaps of over 5 eV, but those between two metals on one substrate didn't: they were 0.44 eV off against 0.38, though 70% of those measured at 0.2 eV or more had the right sign. The works were compared with those of 62 pairs, mostly from liquid drops on ceramics or glass and then raised by 28% (the median by which the solid metals' calculated surface energies exceed their liquids' measured surface tensions), and were 0.76 J/m² too high on average, most of all on nitrides, SiC and diamond, and their differences were worse than predicting none (1.04 against 0.54 J/m²). The dipole is unchecked. Where two metals' barriers were calculated to differ by 0.65 eV or more, the measured difference was typically a third of that, so a ranking of metals is the calculation's, and may not hold in real contacts. The 25 electron barriers that were calculated at 0.6 eV or less, with 1.5 eV or more for holes, were 0.5 eV too low on average. About a fifth of the library was added after this comparison: most of its magnets, ordered alloys and semimetals, every crystal of over 24 atoms, and those with Pr, Nd or a noble gas. Eleven electron barriers with those metals, seven of them Cr's, were then 0.77 eV off, or 0.43 without Cr on BN, which was 2.2 eV too low. Three more were stopped unfinished.", "properties": {"electron barrier": {"bar": "missed, with an error in a change of substrate of 0.63 eV, against a bar of 0.40 and 1.31 for predicting no change", "least_change_taken_as_resolved": "0.65 eV"}, "hole barrier": {"bar": "missed, with an error in a change of substrate of 0.80 eV, against a bar of 0.40 and 1.71 for predicting no change", "least_change_taken_as_resolved": "0.8 eV"}}, "failed": {"a barrier's change between two metals on one substrate": "an error of 0.44 eV, against a bar of 0.40 and 0.38 for predicting no change", "work of separation": "an error in a change of 1.04 J/m², against a bar of 0.45 and 0.54 for predicting no change"}}, "known_limit": "Against measurements of liquid metals on crystals with a gap, this method's works of separation did worse than predicting no change. They are those of ideal, clean faces, and can be many times the measured ones, above all on diamond, SiC and nitrides.", "warnings": ["Nothing tests how far the two crystals would react in time, or whether this interface could be grown. Other faces, endings or oxygen contents can give very different values."], "caution": "Some of these results are doubtful; see the notes after them.", "substrate": {"formula": "BaTiF6", "space_group": "R-3m", "lattice_lengths_A": [7.346, 7.346, 7.177], "face": "(01-12)", "cells_in_the_ending": 1, "outer_planes_before_relaxing": "F, F₂ at 1.1 Å, BaTi at 1.7 Å, F₂ at 2.3 Å", "on_the_relaxed_bare_face": "each element's outermost atom lies at a depth of 0.0 Å for F, 1.6 Å for Ti and 1.9 Å for Ba", "hse06_gap_eV": 6.64, "r2scan_rvv10_gap_without_spin_orbit_coupling_eV": 4.98, "spin_orbit_coupling_included": true, "bare_ionisation_energy_eV": 10.26, "bare_electron_affinity_eV": 3.63}, "film": {"formula": "Mo3Si", "space_group": "Pm-3n", "lattice_lengths_A": [4.884, 4.884, 4.884], "face": "(100)", "cells_in_the_ending": 1, "outer_planes_before_relaxing": "Mo₂Si, Mo at 1.2 Å, Mo₂Si at 2.4 Å", "on_the_relaxed_bare_face": "each element's outermost atom lies at a depth of 0.0 Å for Si and 0.1 Å for Mo", "note": "The lattice lengths are the unstrained crystal's, and the bare levels the strained film's.", "bare_work_function_eV": 4.71}, "fit": "3 cells of Mo₃Si(100) on 2 of BaTiF₆(01-12), with [010] along [01-1-1], in 71.5 Å² and 156 atoms; the film is strained by +0.3% and −0.3% in the plane and +0.2% along its normal", "values": {"electron_barrier_eV": 0.64, "hole_barrier_eV": 6.0, "work_of_separation_J_per_m2": 0.69, "shortest_distance_across_A": 2.27, "interface_dipole_eV": 0.45}, "standard_errors": {"electron_barrier_eV": 0.2, "hole_barrier_eV": 0.2, "interface_dipole_eV": 0.2}, "definitions": {"electron_barrier_eV": "The substrate's conduction edge less the Fermi level.", "hole_barrier_eV": "The Fermi level less the substrate's valence edge.", "work_of_separation_J_per_m2": "The energy to part the interface into two relaxed slabs, with the film still strained.", "shortest_distance_across_A": "The shortest distance between an atom of the substrate and one of the film.", "interface_dipole_eV": "How far joining raises the film's levels against the substrate's, from where a common vacuum level puts them.", "standard_errors": "Rough allowances for tied endings, a field in a slab, charge in r²SCAN's bands or a semimetal's gap on the k-mesh. They aren't statistical, and leave out the method's own error."}, "search": ["the learned potential PET-MAD, with D3's dispersion, relaxed 32 placings of 2 pairs of endings, and has a work of separation of 0.84 J/m² for this one", "BaTiF₆ ends, before relaxing and in one cell of its face, in F, F₂ at 1.1 Å, BaTi at 1.7 Å, F₂ at 2.3 Å", "Mo₃Si ends, before relaxing and in one cell of its face, in Mo₂Si, Mo at 1.2 Å, Mo₂Si at 2.4 Å"], "other_endings": ["in the same DFT with Mo₃Si ending in Mo, Mo₂Si at 1.2 Å, Mo at 2.4 Å, which ranks 0.02 J/m² behind: electron barrier 0.58 eV, hole barrier 6.06 eV, dipole −0.10 eV and work of separation 0.69 J/m², with a bare work function of 4.11 eV for Mo₃Si and Mo–F nearest across (its joined cell's furthest atom, of F, moved 0.66 Å; less sure, for charge in r²SCAN's own bands)"], "bonding": "shortest distance across 2.27 Å (Mo–F, the film's atom first); contacts within 1.17 times their covalent radii and 0.7 Å of both atoms' shortest: Mo–F 5.6 per nm² at 2.27 Å, Mo–Ba 2.8 per nm² at 3.98 Å", "structure": {"cell_A": [[4.869, 0.0, 0.0], [0.0, 14.692, 0.0], [0.0, 0.0, 44.8]], "symbols": "F F F Ba Ti F F F F F F Ba Ti F F F F F F Ba Ti F F F F F F Ba Ti F F F F F F Ba Ti F F F F F F Ba Ti F F F F F F Ba Ti F F F F F F Ba Ti F F F F F F Ba Ti F F F F F F Ba Ti F F F F F F Ba Ti F F F F F F Ba Ti F F F Mo Mo Mo Si Mo Mo Mo Si Mo Mo Mo Si Mo Mo Mo Si Mo Mo Mo Si Mo Mo Mo Si Mo Mo Mo Si Mo Mo Mo Si Mo Mo Mo Si Mo Mo Mo Si Mo Mo Mo Si Mo Mo Mo Si Mo Mo Mo Si Mo Mo Mo Si Mo Mo Mo Si", "substrate_atoms": 96, "positions_from_the_learned_potential_A": [[3.1, 0.0, 6.55], [0.16, 1.45, 7.65], [0.16, 5.89, 7.65], [1.55, 3.67, 8.46], [3.95, 0.0, 8.11], [2.72, 6.06, 8.86], [2.72, 1.28, 8.86], [3.92, 3.67, 9.67], [4.71, 0.0, 9.88], [0.95, 4.95, 10.81], [0.95, 2.39, 10.81], [2.2, 0.0, 11.29], [4.61, 3.67, 11.44], [3.41, 2.39, 12.01], [3.4, 4.96, 12.01], [4.54, 0.0, 12.82], [0.49, 3.67, 13.13], [1.63, 1.29, 13.92], [1.63, 6.05, 13.92], [2.85, 3.67, 14.54], [0.42, 0.0, 14.54], [4.08, 6.05, 15.16], [4.08, 1.29, 15.16], [0.35, 3.67, 15.95], [1.16, 0.0, 16.26], [2.3, 4.97, 17.05], [2.3, 2.38, 17.05], [3.53, 0.0, 17.66], [1.09, 3.67, 17.66], [4.75, 2.38, 18.28], [4.75, 4.97, 18.28], [1.02, 0.0, 19.07], [1.84, 3.67, 19.38], [2.94, 1.29, 20.26], [2.93, 6.05, 20.26], [4.2, 3.67, 20.71], [1.72, 14.69, 20.79], [0.51, 6.05, 21.43], [0.51, 1.28, 21.43], [1.72, 3.67, 22.18], [2.4, 14.69, 22.59], [3.68, 4.93, 23.36], [3.68, 2.41, 23.34], [4.77, 14.68, 23.82], [2.39, 3.66, 23.88], [1.33, 2.27, 24.45], [1.32, 5.04, 24.47], [3.25, 3.65, 25.69], [3.1, 7.35, 6.55], [0.16, 8.8, 7.65], [0.16, 13.24, 7.65], [1.55, 11.02, 8.46], [3.95, 7.35, 8.11], [2.72, 13.41, 8.86], [2.72, 8.63, 8.86], [3.92, 11.02, 9.67], [4.71, 7.35, 9.88], [0.95, 12.3, 10.81], [0.95, 9.74, 10.81], [2.2, 7.35, 11.29], [4.61, 11.02, 11.44], [3.41, 9.73, 12.01], [3.4, 12.3, 12.01], [4.54, 7.35, 12.82], [0.49, 11.02, 13.13], [1.63, 8.64, 13.92], [1.63, 13.4, 13.92], [2.85, 11.02, 14.54], [0.42, 7.35, 14.54], [4.08, 13.4, 15.16], [4.08, 8.64, 15.16], [0.35, 11.02, 15.95], [1.16, 7.35, 16.26], [2.3, 12.31, 17.05], [2.3, 9.73, 17.05], [3.53, 7.35, 17.66], [1.09, 11.02, 17.66], [4.75, 9.73, 18.28], [4.75, 12.31, 18.28], [1.02, 7.35, 19.07], [1.84, 11.02, 19.38], [2.94, 8.63, 20.26], [2.93, 13.4, 20.26], [4.19, 11.01, 20.7], [1.72, 7.34, 20.79], [0.51, 13.41, 21.43], [0.52, 8.63, 21.43], [1.69, 11.02, 22.15], [2.4, 7.33, 22.6], [3.68, 12.27, 23.3], [3.66, 9.75, 23.29], [4.77, 7.34, 23.82], [2.38, 11.01, 23.84], [1.33, 9.62, 24.44], [1.35, 12.4, 24.46], [3.31, 10.99, 25.61], [0.92, 3.64, 38.25], [3.36, 4.87, 37.07], [3.36, 2.43, 37.07], [0.93, 6.1, 37.23], [0.93, 3.65, 35.93], [2.14, 6.1, 34.7], [4.58, 6.1, 34.7], [3.36, 3.65, 34.69], [0.93, 3.65, 33.46], [3.36, 4.88, 32.26], [3.36, 2.42, 32.26], [0.93, 6.1, 32.26], [0.92, 3.65, 30.99], [2.14, 6.09, 29.87], [4.58, 6.1, 29.88], [3.36, 3.65, 29.83], [0.91, 3.65, 28.47], [3.35, 4.93, 27.54], [3.36, 2.37, 27.54], [0.92, 6.1, 27.45], [0.92, 13.44, 38.25], [3.36, 14.66, 37.07], [3.36, 12.22, 37.07], [0.93, 1.2, 37.23], [0.93, 13.44, 35.93], [2.14, 1.2, 34.7], [4.58, 1.2, 34.7], [3.36, 13.45, 34.69], [0.93, 13.44, 33.46], [3.36, 14.67, 32.26], [3.36, 12.22, 32.26], [0.93, 1.2, 32.26], [0.93, 13.44, 31.0], [2.14, 1.21, 29.87], [4.58, 1.2, 29.88], [3.36, 13.44, 29.88], [0.93, 13.44, 28.44], [3.37, 0.0, 27.61], [3.37, 12.22, 27.54], [0.92, 1.21, 27.45], [0.92, 8.54, 38.25], [3.36, 9.77, 37.07], [3.36, 7.32, 37.07], [0.93, 11.0, 37.23], [0.93, 8.55, 35.93], [2.14, 11.0, 34.7], [4.58, 11.0, 34.7], [3.36, 8.55, 34.69], [0.93, 8.55, 33.46], [3.36, 9.77, 32.26], [3.36, 7.32, 32.26], [0.93, 11.0, 32.26], [0.93, 8.55, 31.0], [2.15, 11.0, 29.89], [4.57, 10.99, 29.89], [3.36, 8.56, 29.88], [0.93, 8.56, 28.44], [3.37, 9.78, 27.54], [3.37, 7.3, 27.61], [0.92, 11.0, 27.54]], "relaxed_positions_A": [[3.1, 0.0, 6.55], [0.16, 1.45, 7.65], [0.16, 5.89, 7.65], [1.55, 3.67, 8.46], [3.95, 0.0, 8.11], [2.72, 6.06, 8.86], [2.72, 1.28, 8.86], [3.92, 3.67, 9.67], [4.71, 0.0, 9.88], [0.95, 4.95, 10.81], [0.95, 2.39, 10.81], [2.2, 0.0, 11.29], [4.61, 3.67, 11.44], [3.41, 2.39, 12.01], [3.4, 4.96, 12.01], [4.54, 0.0, 12.82], [0.49, 3.67, 13.13], [1.63, 1.29, 13.92], [1.63, 6.05, 13.92], [2.85, 3.67, 14.54], [0.42, 0.0, 14.54], [4.08, 6.05, 15.16], [4.08, 1.29, 15.16], [0.35, 3.67, 15.95], [1.16, 0.0, 16.26], [2.3, 4.97, 17.05], [2.3, 2.38, 17.05], [3.53, 0.0, 17.66], [1.09, 3.67, 17.66], [4.75, 2.38, 18.28], [4.75, 4.97, 18.28], [1.02, 0.0, 19.07], [1.84, 3.67, 19.38], [2.96, 1.29, 20.21], [2.96, 6.05, 20.21], [4.2, 3.67, 20.79], [1.75, 14.69, 20.79], [0.53, 6.06, 21.42], [0.54, 1.29, 21.42], [1.72, 3.67, 22.18], [2.45, 14.68, 22.57], [3.69, 4.93, 23.32], [3.68, 2.4, 23.31], [4.81, 14.68, 23.86], [2.4, 3.67, 23.9], [1.33, 2.27, 24.44], [1.34, 5.06, 24.44], [3.26, 3.66, 25.67], [3.1, 7.35, 6.55], [0.16, 8.8, 7.65], [0.16, 13.24, 7.65], [1.55, 11.02, 8.46], [3.95, 7.35, 8.11], [2.72, 13.41, 8.86], [2.72, 8.63, 8.86], [3.92, 11.02, 9.67], [4.71, 7.35, 9.88], [0.95, 12.3, 10.81], [0.95, 9.74, 10.81], [2.2, 7.35, 11.29], [4.61, 11.02, 11.44], [3.41, 9.73, 12.01], [3.4, 12.3, 12.01], [4.54, 7.35, 12.82], [0.49, 11.02, 13.13], [1.63, 8.64, 13.92], [1.63, 13.4, 13.92], [2.85, 11.02, 14.54], [0.42, 7.35, 14.54], [4.08, 13.4, 15.16], [4.08, 8.64, 15.16], [0.35, 11.02, 15.95], [1.16, 7.35, 16.26], [2.3, 12.31, 17.05], [2.3, 9.73, 17.05], [3.53, 7.35, 17.66], [1.09, 11.02, 17.66], [4.75, 9.73, 18.28], [4.75, 12.31, 18.28], [1.02, 7.35, 19.07], [1.84, 11.02, 19.38], [2.96, 8.63, 20.21], [2.96, 13.4, 20.21], [4.19, 11.02, 20.76], [1.75, 7.34, 20.79], [0.54, 13.4, 21.41], [0.55, 8.63, 21.41], [1.69, 11.02, 22.14], [2.45, 7.34, 22.57], [3.68, 12.27, 23.27], [3.67, 9.74, 23.26], [4.81, 7.34, 23.86], [2.39, 11.01, 23.85], [1.34, 9.62, 24.44], [1.35, 12.41, 24.45], [3.32, 11.0, 25.58], [0.9, 3.64, 38.23], [3.34, 4.87, 37.05], [3.34, 2.43, 37.05], [0.9, 6.1, 37.22], [0.91, 3.65, 35.92], [2.12, 6.1, 34.68], [4.56, 6.1, 34.68], [3.34, 3.66, 34.68], [0.91, 3.65, 33.45], [3.34, 4.88, 32.25], [3.34, 2.43, 32.25], [0.9, 6.1, 32.25], [0.9, 3.65, 30.94], [2.12, 6.09, 29.85], [4.56, 6.09, 29.85], [3.34, 3.65, 29.81], [0.9, 3.65, 28.41], [3.34, 4.97, 27.52], [3.34, 2.34, 27.52], [0.9, 6.1, 27.45], [0.9, 13.44, 38.23], [3.34, 14.67, 37.05], [3.34, 12.22, 37.05], [0.9, 1.2, 37.22], [0.91, 13.45, 35.92], [2.12, 1.21, 34.68], [4.56, 1.2, 34.68], [3.34, 13.45, 34.68], [0.91, 13.45, 33.45], [3.34, 14.67, 32.25], [3.34, 12.22, 32.25], [0.9, 1.2, 32.25], [0.9, 13.45, 30.95], [2.12, 1.22, 29.85], [4.56, 1.21, 29.85], [3.34, 13.44, 29.85], [0.9, 13.45, 28.38], [3.33, -0.01, 27.56], [3.34, 12.23, 27.49], [0.9, 1.21, 27.45], [0.9, 8.54, 38.23], [3.34, 9.77, 37.05], [3.34, 7.33, 37.05], [0.9, 11.0, 37.22], [0.91, 8.55, 35.92], [2.12, 11.0, 34.68], [4.56, 11.0, 34.68], [3.34, 8.55, 34.68], [0.91, 8.55, 33.45], [3.34, 9.78, 32.25], [3.34, 7.33, 32.25], [0.9, 11.0, 32.25], [0.9, 8.54, 30.95], [2.12, 11.0, 29.86], [4.55, 11.0, 29.86], [3.34, 8.56, 29.85], [0.9, 8.55, 28.38], [3.34, 9.76, 27.49], [3.34, 7.32, 27.56], [0.9, 11.0, 27.57]], "largest_force_eV_per_A": 0.071}, "notes_on_the_results": {"warnings": ["The Fermi level has reached r²SCAN's own conduction band, whose carriers hold it back, so the barriers are less sure. The edges are read just behind the relaxed atoms."]}, "run_times": ["structure search with the learned potential PET-MAD and D3 (156 atoms): 338 s on 16 vCPUs (AMD EPYC).", "r²SCAN+rVV10 potentials and edges of a bulk crystal in our DFT code (8 atoms): 5 s on 16 vCPUs (AMD EPYC).", "HSE06 band edges of a bulk crystal in our DFT code (8 atoms): 7 s on 16 vCPUs (AMD EPYC).", "r²SCAN+rVV10 relaxation of a slab in our DFT code, 5 runs (60 to 156 atoms): 75 to 2,319 s each on 16 vCPUs (AMD EPYC, Intel Xeon).", "r²SCAN+rVV10 single point of a slab in our DFT code, 5 runs (60 to 156 atoms): 28 to 948 s each on 16 vCPUs (AMD EPYC, Intel Xeon)."]}